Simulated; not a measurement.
{"material": "P4₃2₁2 ZnP₂(001) on Fm-3m K₂Te(111)", "family": "junctions of semiconductors and insulators", "design": {"substrate": "K2Te", "film": "ZnP2", "fit": 1}, "method": "One abrupt interface between two stoichiometric slabs in vacuum, at 0 K, with the film strained to the substrate. Indices are on the axes of each space group's standard setting. Each crystal was relaxed beforehand in r²SCAN+rVV10 in VASP. The learned potential PET-MAD ranked its faces and endings, and with D3 chose the arrangement, and but for magnetic metals and some other magnets set the film's thinning and inner displacements and each slab's far face, which DFT holds as they are. r²SCAN+rVV10 in our DFT code (PAW, 480 eV, dipole correction) relaxed up to 6 Å on each side of the interface, and the same atoms of each slab alone, for up to three pairs of endings. The values are those of the pair with the highest work of separation less the cost of its two cuts, which is the potential's less what the bare slabs gain in DFT. Band edges are those of the unstrained bulk crystals in HSE06, plus any spin–orbit shift from r²SCAN in VASP, lined up by the atoms' potentials in each slab's middle, and followed to the interface along any field there.", "check_against_measurements": {"summary": "The valence offsets were compared with published measurements on 103 pairs, whatever face was measured, and the conduction offsets on 40, many of them derived from measured gaps. They were 0.91 and 0.93 eV off (root mean square). Half of the valence offsets were within 0.38 eV, but 19 missed by over 1 eV, and the worst by 3.9 eV. Sorted afterwards, those with a face that is said to be made neutral by a partly filled plane, or with a warning of a field, did no better than predicting no change, and those with a gap of over 6 eV were about 1.2 eV off. The work and the dipole are unchecked. About a fifth of the library was added after this comparison: most of its magnets, ordered alloys and semimetals, every crystal of over 24 atoms, and those with Pr, Nd or a noble gas.", "properties": {"valence offset": {"bar": "missed, with a mean error in a change of 0.92 eV, against a bar of 0.35 and 1.76 for predicting no change", "least_change_taken_as_resolved": "0.95 eV"}, "conduction offset": {"bar": "missed, with a mean error in a change of 0.70 eV, against a bar of 0.35 and 1.42 for predicting no change", "least_change_taken_as_resolved": "0.95 eV"}}}, "known_limit": "Our DFT code often warns that a k-mesh, which is shifted off Γ, lacks the crystal's symmetry. For 107 bulk crystals with that warning, the HSE06 gaps were within 0.1 eV of VASP's. Its effect on the slabs is untested.", "warnings": ["Nothing tests how far the two crystals would react in time, or whether this interface could be grown. Other faces, endings or oxygen contents can give very different values."], "substrate": {"formula": "K2Te", "space_group": "Fm-3m", "lattice_lengths_A": [8.131, 8.131, 8.131], "face": "(111)", "cells_in_the_ending": 1, "outer_planes_before_relaxing": "K, Te at 1.2 Å, K at 2.3 Å", "on_the_relaxed_bare_face": "each element's outermost atom lies at a depth of 0.0 Å for K and 1.1 Å for Te", "hse06_gap_eV": 2.78, "r2scan_rvv10_gap_without_spin_orbit_coupling_eV": 2.53, "spin_orbit_coupling_included": true, "bare_ionisation_energy_eV": 3.87, "bare_electron_affinity_eV": 1.09}, "film": {"formula": "ZnP2", "space_group": "P4_32_12", "lattice_lengths_A": [5.037, 5.037, 18.366], "face": "(001)", "cells_in_the_ending": 1, "outer_planes_before_relaxing": "ZnP, P₂ at 1.4 Å, ZnP at 2.7 Å", "on_the_relaxed_bare_face": "each element's outermost atom lies at a depth of 0.0 Å for P and 0.4 Å for Zn", "note": "The lattice lengths are the unstrained crystal's, and the bare levels the strained film's.", "hse06_gap_eV": 2.12, "r2scan_rvv10_gap_without_spin_orbit_coupling_eV": 1.59, "spin_orbit_coupling_included": true, "bare_ionisation_energy_eV": 5.31, "bare_electron_affinity_eV": 3.19}, "fit": "6 cells of ZnP₂(001) on 5 of K₂Te(111), with [010] along [1-21], in 143.1 Å² and 204 atoms; the film is strained by −1.1% and −4.9% in the plane and +2.3% along its normal", "values": {"valence_offset_eV": 0.8, "conduction_offset_eV": 0.15, "work_of_separation_J_per_m2": 0.48, "shortest_distance_across_A": 2.75, "interface_dipole_eV": 2.25, "alignment": "between types I and II, as the two conduction edges are nearly level"}, "standard_errors": {}, "definitions": {"valence_offset_eV": "The film's valence edge less the substrate's.", "conduction_offset_eV": "The film's conduction edge less the substrate's.", "work_of_separation_J_per_m2": "The energy to part the interface into two relaxed slabs, with the film still strained.", "shortest_distance_across_A": "The shortest distance between an atom of the substrate and one of the film.", "interface_dipole_eV": "How far joining raises the film's levels against the substrate's, from where a common vacuum level puts them."}, "search": ["the learned potential PET-MAD, with D3's dispersion, relaxed 32 placings, and has a work of separation of 0.55 J/m² for this one", "K₂Te ends, before relaxing and in one cell of its face, in K, Te at 1.2 Å, K at 2.3 Å", "ZnP₂ ends, before relaxing and in one cell of its face, in ZnP, P₂ at 1.4 Å, ZnP at 2.7 Å", "ZnP₂ is chiral, and the search may have laid it in either hand"], "other_endings": [], "bonding": "shortest distance across 2.75 Å (Zn–Te, the film's atom first); contacts within 1.17 times their covalent radii and 0.7 Å of both atoms' shortest: Zn–Te 2.8 per nm² at 2.75–2.86 Å, P–K 6.3 per nm² at 2.94–3.49 Å, Zn–K 3.5 per nm² at 3.16–3.42 Å", "structure": {"cell_A": [[0.0, 9.959, 0.0], [-14.374, -4.979, 0.0], [0.0, 0.0, 48.0]], "symbols": "K Te K K Te K K Te K K Te K K Te K K Te K K Te K K Te K K Te K K Te K K Te K K Te K K Te K K Te K K Te K K Te K K Te K K Te K K Te K K Te K Zn P P P P Zn Zn P P P P Zn Zn P P P P Zn Zn P P P P Zn Zn P P P P Zn Zn P P P P Zn Zn P P P P Zn Zn P P P P Zn Zn P P P P Zn Zn P P P P Zn Zn P P P P Zn Zn P P P P Zn Zn P P P P Zn Zn P P P P Zn Zn P P P P Zn Zn P P P P Zn Zn P P P P Zn Zn P P P P Zn Zn P P P P Zn Zn P P P P Zn Zn P P P P Zn Zn P P P P Zn Zn P P P P Zn Zn P P P P Zn", "substrate_atoms": 60, "positions_from_the_learned_potential_A": [[-11.5, 3.32, 6.59], [-11.5, 0.0, 7.69], [-8.62, 1.67, 8.91], [-11.5, 0.0, 11.24], [-8.62, 1.66, 12.41], [-11.5, 3.32, 13.59], [-8.62, 1.66, 15.94], [-11.5, 3.32, 17.11], [-11.5, 0.0, 18.28], [-11.61, 3.27, 20.67], [-11.29, 0.02, 21.67], [-8.59, 1.57, 22.52], [-5.75, 3.32, 6.59], [-5.75, 0.0, 7.69], [-2.87, 1.67, 8.91], [-5.75, 0.0, 11.24], [-2.87, 1.66, 12.41], [-5.75, 3.32, 13.59], [-2.87, 1.66, 15.94], [-5.75, 3.32, 17.11], [-5.75, 0.0, 18.28], [-5.81, 3.52, 20.76], [-5.66, 0.08, 21.72], [-2.89, 1.72, 22.11], [-8.63, -1.66, 6.59], [-8.62, 4.98, 7.69], [-5.74, 6.65, 8.91], [-8.62, 4.98, 11.24], [-5.75, 6.64, 12.41], [-8.62, -1.66, 13.59], [-5.75, 6.64, 15.94], [-8.62, -1.66, 17.11], [-8.62, 4.98, 18.28], [-8.44, -1.79, 20.8], [-8.91, 4.95, 21.92], [-5.17, 6.81, 22.85], [-0.0, 3.32, 6.59], [-14.37, -4.98, 7.69], [-11.49, -3.31, 8.91], [0.0, 0.0, 11.24], [-11.5, -3.32, 12.41], [0.0, 3.32, 13.59], [-11.5, -3.32, 15.94], [0.0, 3.32, 17.11], [0.0, 0.0, 18.28], [-14.29, -1.56, 20.58], [-0.11, 0.01, 21.76], [-11.67, -3.29, 22.17], [-2.88, 8.3, 6.59], [-2.87, 4.98, 7.69], [-14.37, 1.67, 8.91], [-2.87, 4.98, 11.24], [0.0, 6.64, 12.41], [-2.87, 8.3, 13.59], [0.0, 6.64, 15.94], [-2.87, 8.3, 17.11], [-2.87, 4.98, 18.28], [-2.82, 8.24, 20.56], [-2.69, 5.02, 21.56], [-14.25, 1.71, 22.78], [-8.29, -2.74, 41.01], [-9.85, 0.58, 41.41], [-8.85, -0.77, 40.05], [-6.37, 1.58, 39.94], [-7.28, 0.04, 38.75], [-10.45, -1.64, 38.58], [-8.01, 0.91, 36.74], [-9.64, -2.37, 36.54], [-11.15, -3.28, 35.3], [-8.74, -0.79, 35.32], [-10.25, 0.12, 34.09], [-7.09, -1.58, 33.88], [-9.43, 0.82, 32.03], [-7.81, -2.45, 31.85], [-8.67, -0.9, 30.65], [-11.07, -3.35, 30.58], [-10.21, -1.79, 29.37], [-7.06, -0.09, 29.18], [-9.55, -2.58, 27.28], [-7.89, 0.62, 27.13], [-6.32, 1.52, 25.95], [-8.83, -0.89, 25.81], [-7.4, -1.9, 24.6], [-10.7, -0.26, 24.38], [-8.29, 2.23, 41.01], [-9.85, 5.56, 41.41], [-8.85, 4.21, 40.05], [-6.37, 6.56, 39.94], [-7.28, 5.02, 38.75], [-10.45, 3.34, 38.58], [-8.01, 5.89, 36.74], [-9.64, 2.61, 36.54], [-11.15, 1.7, 35.3], [-8.74, 4.19, 35.32], [-10.25, 5.1, 34.09], [-7.09, 3.4, 33.88], [-9.43, 5.8, 32.03], [-7.81, 2.53, 31.85], [-8.67, 4.08, 30.65], [-11.07, 1.63, 30.58], [-10.2, 3.17, 29.38], [-7.03, 4.89, 29.2], [-9.49, 2.31, 27.33], [-7.9, 5.69, 27.22], [-6.41, 6.68, 26.01], [-8.7, 4.04, 26.0], [-7.26, 3.06, 24.72], [-10.23, 4.75, 24.4], [-13.08, -2.74, 41.01], [-0.27, 5.56, 41.41], [-13.64, -0.77, 40.05], [-11.16, 1.58, 39.94], [-12.07, 0.04, 38.75], [-0.87, 3.34, 38.58], [-12.8, 0.91, 36.74], [-0.05, 2.61, 36.54], [-1.57, 1.7, 35.3], [-13.53, -0.79, 35.32], [-0.67, 5.1, 34.09], [-11.88, -1.58, 33.88], [-14.22, 0.82, 32.03], [-12.61, -2.45, 31.85], [-13.46, -0.9, 30.65], [-1.48, 1.63, 30.58], [-0.62, 3.17, 29.38], [-11.82, -0.08, 29.19], [-14.23, -2.73, 27.4], [-12.59, 0.73, 27.15], [-11.11, 1.58, 25.8], [-13.54, -0.93, 26.08], [-12.29, -1.95, 24.7], [-1.06, 4.62, 24.92], [-13.08, 2.23, 41.01], [-0.27, 0.58, 41.41], [-13.64, 4.21, 40.05], [-11.16, -3.4, 39.94], [-12.07, 5.02, 38.75], [-0.87, 8.32, 38.58], [-12.8, -4.07, 36.74], [-0.05, 7.59, 36.54], [-1.57, 6.68, 35.3], [-13.53, 4.19, 35.32], [-0.67, 0.12, 34.09], [-11.88, 3.4, 33.88], [-14.22, -4.15, 32.03], [-12.61, 2.53, 31.85], [-13.46, 4.08, 30.65], [-1.48, 6.61, 30.58], [-0.61, 8.15, 29.37], [-11.81, 4.88, 29.18], [-14.22, 2.41, 27.3], [-12.56, 5.58, 27.11], [-11.12, -3.44, 25.81], [-13.46, 4.05, 25.83], [-12.02, 3.13, 24.53], [-0.8, -0.19, 24.4], [-3.49, 2.23, 41.01], [-5.06, 5.56, 41.41], [-4.06, 4.21, 40.05], [-1.57, 6.56, 39.94], [-2.49, 5.02, 38.75], [-5.66, 3.34, 38.58], [-3.22, 5.89, 36.74], [-4.84, 2.61, 36.54], [-6.36, 1.7, 35.3], [-3.95, 4.19, 35.32], [-5.46, 5.1, 34.09], [-2.29, 3.4, 33.88], [-4.64, 5.8, 32.03], [-3.02, 2.53, 31.85], [-3.88, 4.08, 30.65], [-6.28, 1.63, 30.58], [-5.42, 3.18, 29.39], [-2.21, 4.89, 29.22], [-4.65, 2.21, 27.45], [-3.01, 5.74, 27.23], [-1.56, 6.65, 25.9], [-3.86, 4.01, 26.19], [-2.62, 2.98, 24.78], [-5.74, 4.66, 25.18], [-3.49, 7.21, 41.01], [-5.06, 0.58, 41.41], [-4.06, -0.77, 40.05], [-1.57, 1.58, 39.94], [-2.49, 0.04, 38.75], [-5.66, -1.64, 38.58], [-3.22, 0.91, 36.74], [-4.84, 7.59, 36.54], [-6.36, 6.68, 35.3], [-3.95, -0.79, 35.32], [-5.46, 0.12, 34.09], [-2.29, 8.38, 33.88], [-4.64, 0.82, 32.03], [-3.02, 7.51, 31.85], [-3.88, -0.9, 30.65], [-6.28, 6.61, 30.58], [-5.42, -1.78, 29.39], [-2.23, -0.12, 29.2], [-4.67, 7.41, 27.34], [-3.02, 0.57, 27.15], [-1.52, 1.49, 25.92], [-3.95, -0.92, 25.83], [-2.54, 8.08, 24.54], [-5.72, -0.18, 24.43]], "relaxed_positions_A": [[-11.5, 3.32, 6.59], [-11.5, 0.0, 7.69], [-8.62, 1.67, 8.91], [-11.5, 0.0, 11.24], [-8.62, 1.66, 12.41], [-11.5, 3.32, 13.59], [-8.62, 1.66, 15.94], [-11.5, 3.32, 17.11], [-11.5, 0.0, 18.28], [-11.62, 3.26, 20.72], [-11.33, 0.01, 21.68], [-8.62, 1.56, 22.57], [-5.75, 3.32, 6.59], [-5.75, 0.0, 7.69], [-2.87, 1.67, 8.91], [-5.75, 0.0, 11.24], [-2.87, 1.66, 12.41], [-5.75, 3.32, 13.59], [-2.87, 1.66, 15.94], [-5.75, 3.32, 17.11], [-5.75, 0.0, 18.28], [-5.85, 3.5, 20.79], [-5.68, 0.06, 21.71], [-2.91, 1.7, 22.14], [-8.63, -1.66, 6.59], [-8.62, 4.98, 7.69], [-5.74, 6.65, 8.91], [-8.62, 4.98, 11.24], [-5.75, 6.64, 12.41], [-8.62, -1.66, 13.59], [-5.75, 6.64, 15.94], [-8.62, -1.66, 17.11], [-8.62, 4.98, 18.28], [-8.46, -1.79, 20.83], [-8.88, 4.94, 21.92], [-5.2, 6.78, 22.88], [-0.0, 3.32, 6.59], [-14.37, -4.98, 7.69], [-11.49, -3.31, 8.91], [0.0, 0.0, 11.24], [-11.5, -3.32, 12.41], [0.0, 3.32, 13.59], [-11.5, -3.32, 15.94], [0.0, 3.32, 17.11], [0.0, 0.0, 18.28], [-14.32, -1.57, 20.63], [-0.11, -0.0, 21.76], [-11.66, -3.3, 22.18], [-2.88, 8.3, 6.59], [-2.87, 4.98, 7.69], [-14.37, 1.67, 8.91], [-2.87, 4.98, 11.24], [0.0, 6.64, 12.41], [-2.87, 8.3, 13.59], [0.0, 6.64, 15.94], [-2.87, 8.3, 17.11], [-2.87, 4.98, 18.28], [-2.83, 8.24, 20.59], [-2.76, 5.0, 21.52], [-14.32, 1.67, 22.85], [-8.26, -2.71, 41.05], [-9.83, 0.62, 41.46], [-8.82, -0.73, 40.09], [-6.34, 1.62, 39.98], [-7.25, 0.08, 38.8], [-10.42, -1.6, 38.62], [-7.98, 0.95, 36.79], [-9.61, -2.34, 36.58], [-11.13, -3.24, 35.34], [-8.71, -0.76, 35.36], [-10.23, 0.15, 34.13], [-7.06, -1.54, 33.92], [-9.4, 0.86, 32.08], [-7.79, -2.42, 31.89], [-8.64, -0.87, 30.69], [-11.04, -3.32, 30.63], [-10.18, -1.76, 29.41], [-7.02, -0.06, 29.22], [-9.55, -2.57, 27.31], [-7.87, 0.61, 27.15], [-6.32, 1.53, 25.96], [-8.82, -0.88, 25.83], [-7.42, -1.92, 24.59], [-10.71, -0.28, 24.43], [-8.26, 2.27, 41.05], [-9.83, 5.59, 41.46], [-8.82, 4.25, 40.09], [-6.34, 6.6, 39.98], [-7.25, 5.06, 38.8], [-10.42, 3.38, 38.62], [-7.98, 5.93, 36.79], [-9.61, 2.64, 36.58], [-11.13, 1.74, 35.34], [-8.71, 4.22, 35.36], [-10.23, 5.13, 34.13], [-7.06, 3.44, 33.92], [-9.4, 5.84, 32.08], [-7.79, 2.56, 31.89], [-8.64, 4.11, 30.69], [-11.04, 1.66, 30.63], [-10.16, 3.2, 29.4], [-7.0, 4.92, 29.24], [-9.47, 2.31, 27.36], [-7.89, 5.69, 27.24], [-6.43, 6.69, 26.0], [-8.69, 4.04, 26.02], [-7.27, 3.07, 24.73], [-10.23, 4.75, 24.44], [-13.05, -2.71, 41.05], [-0.24, 5.59, 41.46], [-13.61, -0.73, 40.09], [-11.13, 1.62, 39.98], [-12.05, 0.08, 38.8], [-0.84, 3.38, 38.62], [-12.77, 0.95, 36.79], [-0.03, 2.64, 36.58], [-1.54, 1.74, 35.34], [-13.5, -0.76, 35.36], [-0.64, 5.13, 34.13], [-11.85, -1.54, 33.92], [-14.19, 0.86, 32.08], [-12.58, -2.42, 31.89], [-13.43, -0.87, 30.69], [-1.46, 1.66, 30.63], [-0.58, 3.2, 29.41], [-11.78, -0.05, 29.24], [-14.22, -2.76, 27.43], [-12.57, 0.73, 27.19], [-11.11, 1.59, 25.82], [-13.49, -0.94, 26.14], [-12.3, -1.96, 24.71], [-1.02, 4.61, 25.06], [-13.05, 2.27, 41.05], [-0.24, 0.62, 41.46], [-13.61, 4.25, 40.09], [-11.13, -3.36, 39.98], [-12.05, 5.06, 38.8], [-0.84, 8.35, 38.62], [-12.77, -4.03, 36.79], [-0.03, 7.62, 36.58], [-1.54, 6.71, 35.34], [-13.5, 4.22, 35.36], [-0.64, 0.15, 34.13], [-11.85, 3.44, 33.92], [-14.19, -4.12, 32.08], [-12.58, 2.56, 31.89], [-13.43, 4.11, 30.69], [-1.46, 6.64, 30.63], [-0.57, 8.18, 29.4], [-11.78, 4.9, 29.23], [-14.22, 2.41, 27.33], [-12.55, 5.56, 27.13], [-11.13, -3.43, 25.83], [-13.45, 4.04, 25.84], [-12.03, 3.11, 24.52], [-0.79, -0.19, 24.42], [-3.47, 2.27, 41.05], [-5.04, 5.59, 41.46], [-4.03, 4.25, 40.09], [-1.55, 6.6, 39.98], [-2.46, 5.06, 38.8], [-5.63, 3.38, 38.62], [-3.19, 5.93, 36.79], [-4.82, 2.64, 36.58], [-6.33, 1.74, 35.34], [-3.92, 4.22, 35.36], [-5.44, 5.13, 34.13], [-2.27, 3.44, 33.92], [-4.61, 5.84, 32.08], [-3.0, 2.56, 31.89], [-3.85, 4.11, 30.69], [-6.25, 1.66, 30.63], [-5.38, 3.21, 29.42], [-2.18, 4.92, 29.26], [-4.64, 2.2, 27.47], [-3.02, 5.74, 27.27], [-1.58, 6.66, 25.93], [-3.85, 4.01, 26.21], [-2.61, 3.02, 24.77], [-5.72, 4.67, 25.18], [-3.47, 7.25, 41.05], [-5.04, 0.62, 41.46], [-4.03, -0.73, 40.09], [-1.55, 1.62, 39.98], [-2.46, 0.08, 38.8], [-5.63, -1.6, 38.62], [-3.19, 0.95, 36.79], [-4.82, 7.62, 36.58], [-6.33, 6.71, 35.34], [-3.92, -0.76, 35.36], [-5.44, 0.15, 34.13], [-2.27, 8.42, 33.92], [-4.61, 0.86, 32.08], [-3.0, 7.54, 31.89], [-3.85, -0.87, 30.69], [-6.25, 6.64, 30.63], [-5.38, -1.75, 29.42], [-2.19, -0.09, 29.24], [-4.68, 7.42, 27.36], [-3.0, 0.56, 27.16], [-1.52, 1.51, 25.92], [-3.94, -0.92, 25.84], [-2.55, 8.06, 24.54], [-5.74, -0.19, 24.45]], "largest_force_eV_per_A": 0.016}, "run_times": ["structure search with the learned potential PET-MAD and D3 (204 atoms): 433 s on 16 vCPUs (AMD EPYC).", "r²SCAN+rVV10 potentials and edges of a bulk crystal in our DFT code, 2 runs (3 to 24 atoms): 7 s each on 16 vCPUs (AMD EPYC).", "HSE06 band edges of a bulk crystal in our DFT code (3 atoms): 6 s on 16 vCPUs (AMD EPYC).", "HSE06 band edges of a bulk crystal in our DFT code (24 atoms): 18 s on 60 vCPUs (AMD EPYC).", "r²SCAN+rVV10 relaxation of a slab in our DFT code, 3 runs (60 to 204 atoms): 38 to 445 s each on 16 vCPUs (AMD EPYC).", "r²SCAN+rVV10 single point of a slab in our DFT code, 3 runs (60 to 204 atoms): 38 to 257 s each on 16 vCPUs (Intel Xeon)."]}